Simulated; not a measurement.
{"material": "Pm-3m PrMg(110) on Pmn2₁ AgCd₂GaS₄(100)", "family": "metals on semiconductors and insulators", "design": {"substrate": "AgCd2GaS4", "film": "PrMg", "fit": 1}, "method": "One abrupt interface between two stoichiometric slabs in vacuum, at 0 K, with the film strained to the substrate. Indices are on the axes of each space group's standard setting. Each crystal was relaxed beforehand in r²SCAN+rVV10 in VASP. The learned potential PET-MAD ranked its faces and endings, and with D3 chose the arrangement, and but for magnetic metals and some other magnets set the film's thinning and inner displacements and each slab's far face, which DFT holds as they are. r²SCAN+rVV10 in our DFT code (PAW, 480 eV, dipole correction) relaxed up to 6 Å on each side of the interface, and the same atoms of each slab alone, for up to three pairs of endings. The values are those of the pair with the highest work of separation less the cost of its two cuts, which is the potential's less what the bare slabs gain in DFT. Band edges are those of the unstrained bulk crystals in HSE06, plus any spin–orbit shift from r²SCAN in VASP, lined up by the atoms' potentials in each slab's middle, and followed to the interface along any field there.", "check_against_measurements": {"summary": "The barriers were compared with published measurements on 249 pairs, whatever face was measured and with a pair's two barriers related by its measured gap, and were 0.45 eV off for electrons and 0.53 for holes (root mean square), with the largest misses on wide gaps. Their differences between two substrates under one metal beat predicting none, though for electrons only narrowly without the gaps of over 5 eV, but those between two metals on one substrate didn't: they were 0.44 eV off against 0.38, though 70% of those measured at 0.2 eV or more had the right sign. The works were compared with those of 62 pairs, mostly from liquid drops on ceramics or glass and then raised by 28% (the median by which the solid metals' calculated surface energies exceed their liquids' measured surface tensions), and were 0.76 J/m² too high on average, most of all on nitrides, SiC and diamond, and their differences were worse than predicting none (1.04 against 0.54 J/m²). The dipole is unchecked. Where two metals' barriers were calculated to differ by 0.65 eV or more, the measured difference was typically a third of that, so a ranking of metals is the calculation's, and may not hold in real contacts. The 25 electron barriers that were calculated at 0.6 eV or less, with 1.5 eV or more for holes, were 0.5 eV too low on average. About a fifth of the library was added after this comparison: most of its magnets, ordered alloys and semimetals, every crystal of over 24 atoms, and those with Pr, Nd or a noble gas. Eleven electron barriers with those metals, seven of them Cr's, were then 0.77 eV off, or 0.43 without Cr on BN, which was 2.2 eV too low. Three more were stopped unfinished.", "properties": {"electron barrier": {"bar": "missed, with an error in a change of substrate of 0.63 eV, against a bar of 0.40 and 1.31 for predicting no change", "least_change_taken_as_resolved": "0.65 eV"}, "hole barrier": {"bar": "missed, with an error in a change of substrate of 0.80 eV, against a bar of 0.40 and 1.71 for predicting no change", "least_change_taken_as_resolved": "0.8 eV"}}, "failed": {"a barrier's change between two metals on one substrate": "an error of 0.44 eV, against a bar of 0.40 and 0.38 for predicting no change", "work of separation": "an error in a change of 1.04 J/m², against a bar of 0.45 and 0.54 for predicting no change"}}, "known_limit": "Against measurements of liquid metals on crystals with a gap, this method's works of separation did worse than predicting no change. They are those of ideal, clean faces, and can be many times the measured ones, above all on diamond, SiC and nitrides.", "warnings": ["The 4f electrons of Pr are held in the core, as for a trivalent atom, by pslibrary's PAW files with an added f projector that was set by agreement with VASP.", "Nothing tests how far the two crystals would react in time, or whether this interface could be grown. Other faces, endings or oxygen contents can give very different values."], "caution": "Some of these results are doubtful; see the notes after them.", "substrate": {"formula": "AgCd2GaS4", "space_group": "Pmn2_1", "lattice_lengths_A": [8.135, 6.902, 6.609], "face": "(100)", "cells_in_the_ending": 1, "outer_planes_before_relaxing": "AgGaS₂, Cd₂S₂ at 2.0 Å", "on_the_relaxed_bare_face": "each element's outermost atom lies at a depth of 0.0 Å for S, 0.7 Å for Ag, 0.7 Å for Ga and 2.1 Å for Cd", "hse06_gap_eV": 2.23, "r2scan_rvv10_gap_without_spin_orbit_coupling_eV": 1.56, "spin_orbit_coupling_included": true, "bare_ionisation_energy_eV": 6.6, "bare_electron_affinity_eV": 4.38}, "film": {"formula": "PrMg", "space_group": "Pm-3m", "lattice_lengths_A": [3.909, 3.909, 3.909], "face": "(110)", "cells_in_the_ending": 1, "outer_planes_before_relaxing": "PrMg, PrMg at 2.8 Å", "on_the_relaxed_bare_face": "each element's outermost atom lies at a depth of 0.0 Å for Mg and 0.2 Å for Pr", "note": "The lattice lengths are the unstrained crystal's, and the bare levels the strained film's.", "bare_work_function_eV": 3.43}, "fit": "6 cells of PrMg(110) on 3 of AgCd₂GaS₄(100), with [1-11] along [010], in 136.9 Å² and 204 atoms; the film is strained by +3.5% and +1.9% in the plane and −1.7% along its normal", "values": {"electron_barrier_eV": 0.06, "hole_barrier_eV": 2.17, "work_of_separation_J_per_m2": 1.92, "shortest_distance_across_A": 2.5, "interface_dipole_eV": -1.01}, "standard_errors": {"electron_barrier_eV": 0.2, "hole_barrier_eV": 0.2, "interface_dipole_eV": 0.2}, "definitions": {"electron_barrier_eV": "The substrate's conduction edge less the Fermi level.", "hole_barrier_eV": "The Fermi level less the substrate's valence edge.", "work_of_separation_J_per_m2": "The energy to part the interface into two relaxed slabs, with the film still strained.", "shortest_distance_across_A": "The shortest distance between an atom of the substrate and one of the film.", "interface_dipole_eV": "How far joining raises the film's levels against the substrate's, from where a common vacuum level puts them.", "standard_errors": "Rough allowances for tied endings, a field in a slab, charge in r²SCAN's bands or a semimetal's gap on the k-mesh. They aren't statistical, and leave out the method's own error."}, "search": ["the learned potential PET-MAD, with D3's dispersion, relaxed 32 placings of 2 pairs of endings, and has a work of separation of 1.96 J/m² for this one", "AgCd₂GaS₄ ends, before relaxing and in one cell of its face, in AgGaS₂, Cd₂S₂ at 2.0 Å", "PrMg ends, before relaxing and in one cell of its face, in PrMg, PrMg at 2.8 Å", "the potential has no spin, and was given La in place of Pr"], "other_endings": ["in the same DFT with AgCd₂GaS₄ ending in Cd₂S₂, AgGaS₂ at 2.2 Å, which ranks 0.08 J/m² behind: electron barrier 0.04 eV, hole barrier 2.18 eV, dipole −0.96 eV and work of separation 1.84 J/m², with a bare ionisation energy of 6.57 eV for AgCd₂GaS₄ and Mg–S nearest across (its joined cell's furthest atom, of S, moved 2.33 Å; less sure, for charge in r²SCAN's own bands, a rearranged joined cell and the start of a reaction or of mixing)"], "bonding": "shortest distance across 2.50 Å (Mg–S, the film's atom first); contacts within 1.17 times their covalent radii and 0.7 Å of both atoms' shortest: Mg–S 5.1 per nm² at 2.50–2.66 Å, Pr–S 10.2 per nm² at 2.72–3.18 Å, Mg–Ag 3.7 per nm² at 2.75–3.01 Å, Mg–Ga 2.2 per nm² at 2.78–2.88 Å, Pr–Ga 2.9 per nm² at 2.94–3.19 Å, Pr–Ag 4.4 per nm² at 3.00–3.35 Å, Pr–Cd 0.7 per nm² at 3.36 Å", "structure": {"cell_A": [[0.0, 6.902, 0.0], [-19.827, 0.0, 0.0], [0.0, 0.0, 50.4]], "symbols": "S Cd Cd S Ag Ga S S S Cd Cd S Ag Ga S S S Cd Cd S Ag Ga S S S Cd Cd S Ag Ga S S S Cd Cd S Ag Ga S S S Cd Cd S Ag Ga S S S Cd Cd S Ag Ga S S S Cd Cd S Ag Ga S S S Cd Cd S Ag Ga S S S Cd Cd S Ag Ga S S S Cd Cd S Ag Ga S S S Cd Cd S Ag Ga S S S Cd Cd S Ag Ga S S S Cd Cd S Ag Ga S S S Cd Cd S Ag Ga S S S Cd Cd S Ag Ga S S S Cd Cd S Ag Ga S S S Cd Cd S Ag Ga S S Pr Mg Pr Mg Pr Mg Pr Mg Pr Mg Pr Mg Pr Mg Pr Mg Pr Mg Pr Mg Pr Mg Pr Mg Pr Mg Pr Mg Pr Mg Pr Mg Pr Mg Pr Mg Pr Mg Pr Mg Pr Mg Pr Mg Pr Mg Pr Mg Pr Mg Pr Mg Pr Mg Pr Mg Pr Mg Pr Mg", "substrate_atoms": 144, "positions_from_the_learned_potential_A": [[-10.53, 4.9, 7.33], [-9.68, 2.83, 8.26], [-12.76, 4.5, 8.18], [-7.28, 2.27, 7.89], [-9.98, 5.63, 9.67], [-13.17, 1.25, 9.77], [-7.38, 6.01, 9.78], [-10.88, 1.21, 9.77], [-7.33, 2.26, 11.69], [-13.18, 4.69, 11.79], [-9.87, 2.22, 11.85], [-10.64, 4.65, 11.94], [-13.21, 1.11, 13.85], [-9.9, 5.69, 13.85], [-10.68, 0.93, 13.85], [-7.63, 5.68, 13.85], [-10.65, 4.67, 15.74], [-9.88, 2.24, 15.86], [-13.19, 4.66, 15.9], [-7.35, 2.24, 16.02], [-9.91, 5.79, 17.91], [-13.21, 1.21, 17.91], [-7.37, 5.97, 17.91], [-10.93, 1.23, 17.91], [-7.35, 2.24, 19.81], [-13.19, 4.66, 19.93], [-9.88, 2.24, 19.97], [-10.65, 4.67, 20.09], [-13.21, 1.11, 21.98], [-9.9, 5.69, 21.98], [-10.68, 0.93, 21.98], [-7.63, 5.68, 21.98], [-10.65, 4.67, 23.88], [-9.88, 2.24, 23.99], [-13.19, 4.66, 24.04], [-7.35, 2.24, 24.15], [-9.97, 5.72, 26.13], [-13.15, 1.21, 26.0], [-7.38, 5.95, 26.08], [-10.9, 1.23, 26.04], [-7.31, 2.22, 27.96], [-13.25, 4.58, 27.89], [-9.96, 1.98, 28.29], [-10.78, 4.59, 28.36], [-12.38, 1.27, 29.73], [-10.26, 6.52, 29.77], [-9.6, 2.46, 32.03], [-7.9, 5.14, 30.06], [-3.92, 4.9, 7.33], [-3.07, 2.83, 8.26], [-6.15, 4.5, 8.18], [-0.67, 2.27, 7.89], [-3.38, 5.63, 9.67], [-6.56, 1.25, 9.77], [-0.77, 6.01, 9.78], [-4.27, 1.21, 9.77], [-0.72, 2.26, 11.69], [-6.58, 4.69, 11.79], [-3.26, 2.22, 11.85], [-4.03, 4.65, 11.94], [-6.6, 1.11, 13.85], [-3.29, 5.69, 13.85], [-4.07, 0.93, 13.85], [-1.02, 5.68, 13.85], [-4.04, 4.67, 15.74], [-3.27, 2.24, 15.86], [-6.58, 4.66, 15.9], [-0.74, 2.24, 16.02], [-3.3, 5.79, 17.91], [-6.6, 1.21, 17.91], [-0.76, 5.97, 17.91], [-4.32, 1.23, 17.91], [-0.74, 2.24, 19.81], [-6.58, 4.66, 19.93], [-3.27, 2.24, 19.97], [-4.04, 4.67, 20.09], [-6.6, 1.11, 21.98], [-3.29, 5.69, 21.98], [-4.07, 0.93, 21.98], [-1.02, 5.68, 21.98], [-4.04, 4.67, 23.88], [-3.27, 2.24, 23.99], [-6.58, 4.66, 24.04], [-0.74, 2.24, 24.15], [-3.36, 5.7, 26.12], [-6.61, 1.2, 26.04], [-0.79, 6.01, 26.07], [-4.31, 1.23, 26.09], [-0.64, 2.39, 28.01], [-6.44, 4.65, 27.97], [-3.2, 2.53, 27.88], [-3.93, 4.96, 28.58], [-5.61, 3.65, 30.69], [-4.66, 6.41, 30.52], [-3.24, 1.47, 30.24], [-0.42, 5.83, 30.25], [-17.14, 4.9, 7.33], [-16.29, 2.83, 8.26], [-19.37, 4.5, 8.18], [-13.89, 2.27, 7.89], [-16.59, 5.63, 9.67], [-19.78, 1.25, 9.77], [-13.99, 6.01, 9.78], [-17.49, 1.21, 9.77], [-13.94, 2.26, 11.69], [-19.79, 4.69, 11.79], [-16.48, 2.22, 11.85], [-17.25, 4.65, 11.94], [-19.82, 1.11, 13.85], [-16.51, 5.69, 13.85], [-17.29, 0.93, 13.85], [-14.24, 5.68, 13.85], [-17.26, 4.67, 15.74], [-16.49, 2.24, 15.86], [-19.8, 4.66, 15.9], [-13.96, 2.24, 16.02], [-16.51, 5.79, 17.91], [-19.82, 1.21, 17.91], [-13.98, 5.97, 17.91], [-17.54, 1.23, 17.91], [-13.96, 2.24, 19.81], [-19.8, 4.66, 19.93], [-16.49, 2.24, 19.97], [-17.26, 4.67, 20.09], [-19.82, 1.11, 21.98], [-16.51, 5.69, 21.98], [-17.29, 0.93, 21.98], [-14.24, 5.68, 21.98], [-17.26, 4.67, 23.88], [-16.49, 2.24, 23.99], [-19.8, 4.66, 24.04], [-13.96, 2.24, 24.15], [-16.45, 5.96, 25.81], [-0.02, 1.26, 26.08], [-13.97, 5.99, 26.01], [-17.58, 1.25, 26.04], [-13.98, 2.14, 27.92], [-19.57, 4.8, 27.98], [-16.54, 2.16, 28.09], [-17.05, 4.64, 27.94], [-19.7, 1.74, 30.58], [-16.6, 5.03, 30.13], [-16.99, 0.97, 30.27], [-14.18, 5.41, 30.16], [-4.97, 1.81, 43.05], [-4.97, 5.26, 43.07], [-6.63, 4.12, 40.38], [-3.32, 2.97, 40.4], [-4.97, 1.81, 37.61], [-4.97, 5.26, 37.61], [-6.29, 3.34, 35.22], [-2.98, 3.35, 34.77], [-4.77, 1.6, 32.78], [-4.86, 5.05, 32.84], [-1.66, 4.11, 43.05], [-1.67, 0.66, 43.07], [-3.32, 6.42, 40.38], [-0.02, 5.27, 40.4], [-1.66, 4.11, 37.61], [-1.66, 0.66, 37.61], [-3.29, 6.78, 34.97], [-0.26, 5.22, 34.85], [-2.12, 3.87, 31.19], [-1.79, 0.32, 31.96], [-14.88, 1.81, 43.05], [-14.88, 5.26, 43.07], [-16.54, 4.12, 40.38], [-13.24, 2.97, 40.4], [-14.88, 1.81, 37.61], [-14.88, 5.26, 37.61], [-16.52, 3.85, 35.06], [-13.16, 2.71, 34.53], [-14.61, 0.97, 31.79], [-14.99, 4.54, 32.44], [-18.19, 6.41, 43.05], [-18.19, 2.96, 43.07], [-0.02, 1.82, 40.38], [-16.54, 0.67, 40.4], [-18.18, 6.41, 37.61], [-18.18, 2.96, 37.61], [-19.79, 1.86, 34.53], [-16.33, 0.47, 34.76], [-18.33, 6.23, 32.29], [-17.66, 2.84, 32.02], [-11.58, 4.11, 43.05], [-11.58, 0.66, 43.07], [-13.23, 6.42, 40.38], [-9.93, 5.27, 40.4], [-11.57, 4.11, 37.61], [-11.57, 0.66, 37.61], [-13.06, 6.16, 34.93], [-9.76, 5.37, 34.71], [-11.7, 4.18, 31.22], [-11.25, 0.51, 32.18], [-8.27, 6.41, 43.05], [-8.27, 2.96, 43.07], [-9.93, 1.82, 40.38], [-6.63, 0.67, 40.4], [-8.27, 6.41, 37.61], [-8.27, 2.96, 37.61], [-9.71, 1.92, 34.77], [-6.85, 6.72, 34.6], [-7.67, 0.93, 30.61], [-7.82, 4.23, 32.37]], "relaxed_positions_A": [[-10.53, 4.9, 7.33], [-9.68, 2.83, 8.26], [-12.76, 4.5, 8.18], [-7.28, 2.27, 7.89], [-9.98, 5.63, 9.67], [-13.17, 1.25, 9.77], [-7.38, 6.01, 9.78], [-10.88, 1.21, 9.77], [-7.33, 2.26, 11.69], [-13.18, 4.69, 11.79], [-9.87, 2.22, 11.85], [-10.64, 4.65, 11.94], [-13.21, 1.11, 13.85], [-9.9, 5.69, 13.85], [-10.68, 0.93, 13.85], [-7.63, 5.68, 13.85], [-10.65, 4.67, 15.74], [-9.88, 2.24, 15.86], [-13.19, 4.66, 15.9], [-7.35, 2.24, 16.02], [-9.91, 5.79, 17.91], [-13.21, 1.21, 17.91], [-7.37, 5.97, 17.91], [-10.93, 1.23, 17.91], [-7.35, 2.24, 19.81], [-13.19, 4.66, 19.93], [-9.88, 2.24, 19.97], [-10.65, 4.67, 20.09], [-13.21, 1.11, 21.98], [-9.9, 5.69, 21.98], [-10.68, 0.93, 21.98], [-7.63, 5.68, 21.98], [-10.65, 4.67, 23.88], [-9.88, 2.24, 23.99], [-13.19, 4.66, 24.04], [-7.35, 2.24, 24.15], [-10.04, 5.66, 26.24], [-13.16, 1.2, 26.0], [-7.44, 6.0, 26.02], [-10.91, 1.19, 26.02], [-7.44, 2.28, 27.9], [-13.29, 4.58, 27.97], [-10.1, 1.81, 28.38], [-10.81, 4.46, 28.42], [-12.5, 1.31, 29.88], [-10.27, 6.33, 29.84], [-9.58, 2.43, 31.92], [-7.99, 5.29, 30.08], [-3.92, 4.9, 7.33], [-3.07, 2.83, 8.26], [-6.15, 4.5, 8.18], [-0.67, 2.27, 7.89], [-3.38, 5.63, 9.67], [-6.56, 1.25, 9.77], [-0.77, 6.01, 9.78], [-4.27, 1.21, 9.77], [-0.72, 2.26, 11.69], [-6.58, 4.69, 11.79], [-3.26, 2.22, 11.85], [-4.03, 4.65, 11.94], [-6.6, 1.11, 13.85], [-3.29, 5.69, 13.85], [-4.07, 0.93, 13.85], [-1.02, 5.68, 13.85], [-4.04, 4.67, 15.74], [-3.27, 2.24, 15.86], [-6.58, 4.66, 15.9], [-0.74, 2.24, 16.02], [-3.3, 5.79, 17.91], [-6.6, 1.21, 17.91], [-0.76, 5.97, 17.91], [-4.32, 1.23, 17.91], [-0.74, 2.24, 19.81], [-6.58, 4.66, 19.93], [-3.27, 2.24, 19.97], [-4.04, 4.67, 20.09], [-6.6, 1.11, 21.98], [-3.29, 5.69, 21.98], [-4.07, 0.93, 21.98], [-1.02, 5.68, 21.98], [-4.04, 4.67, 23.88], [-3.27, 2.24, 23.99], [-6.58, 4.66, 24.04], [-0.74, 2.24, 24.15], [-3.33, 5.92, 26.0], [-6.61, 1.23, 26.06], [-0.77, 5.97, 26.09], [-4.31, 1.38, 26.16], [-0.59, 2.3, 27.96], [-6.62, 4.7, 27.99], [-3.15, 2.61, 28.07], [-4.1, 5.01, 28.33], [-5.31, 3.5, 30.47], [-4.6, 6.32, 30.3], [-2.92, 1.67, 30.45], [-0.43, 5.57, 30.38], [-17.14, 4.9, 7.33], [-16.29, 2.83, 8.26], [-19.37, 4.5, 8.18], [-13.89, 2.27, 7.89], [-16.59, 5.63, 9.67], [-19.78, 1.25, 9.77], [-13.99, 6.01, 9.78], [-17.49, 1.21, 9.77], [-13.94, 2.26, 11.69], [-19.79, 4.69, 11.79], [-16.48, 2.22, 11.85], [-17.25, 4.65, 11.94], [-19.82, 1.11, 13.85], [-16.51, 5.69, 13.85], [-17.29, 0.93, 13.85], [-14.24, 5.68, 13.85], [-17.26, 4.67, 15.74], [-16.49, 2.24, 15.86], [-19.8, 4.66, 15.9], [-13.96, 2.24, 16.02], [-16.51, 5.79, 17.91], [-19.82, 1.21, 17.91], [-13.98, 5.97, 17.91], [-17.54, 1.23, 17.91], [-13.96, 2.24, 19.81], [-19.8, 4.66, 19.93], [-16.49, 2.24, 19.97], [-17.26, 4.67, 20.09], [-19.82, 1.11, 21.98], [-16.51, 5.69, 21.98], [-17.29, 0.93, 21.98], [-14.24, 5.68, 21.98], [-17.26, 4.67, 23.88], [-16.49, 2.24, 23.99], [-19.8, 4.66, 24.04], [-13.96, 2.24, 24.15], [-16.44, 5.86, 25.92], [0.0, 1.22, 26.05], [-13.95, 5.97, 26.02], [-17.55, 1.19, 26.01], [-13.97, 2.13, 27.91], [-19.6, 4.74, 28.07], [-16.53, 2.09, 28.09], [-17.08, 4.56, 27.99], [-19.68, 1.49, 30.45], [-16.56, 5.08, 30.16], [-16.91, 0.98, 30.32], [-14.16, 5.48, 30.23], [-4.75, 1.47, 43.18], [-4.75, 4.92, 43.2], [-6.41, 3.78, 40.5], [-3.11, 2.63, 40.52], [-4.75, 1.47, 37.74], [-4.75, 4.92, 37.74], [-6.27, 3.57, 35.26], [-2.99, 2.75, 35.03], [-4.75, 1.44, 32.57], [-4.69, 4.96, 32.72], [-1.45, 3.77, 43.18], [-1.45, 0.32, 43.2], [-3.1, 6.08, 40.5], [0.2, 4.93, 40.52], [-1.44, 3.77, 37.74], [-1.44, 0.32, 37.74], [-2.99, 6.16, 35.1], [0.16, 4.85, 34.98], [-1.54, 3.64, 32.06], [-1.71, 0.12, 32.08], [-14.67, 1.47, 43.18], [-14.67, 4.92, 43.2], [-16.32, 3.78, 40.5], [-13.02, 2.63, 40.52], [-14.66, 1.47, 37.74], [-14.66, 4.92, 37.74], [-16.38, 3.62, 35.09], [-13.0, 2.66, 34.74], [-14.67, 1.06, 32.02], [-14.96, 4.62, 32.5], [-17.97, 6.07, 43.18], [-17.97, 2.62, 43.2], [0.2, 1.48, 40.5], [-16.32, 0.32, 40.52], [-17.97, 6.07, 37.74], [-17.97, 2.62, 37.74], [-19.64, 1.46, 34.88], [-16.3, 0.2, 34.94], [-18.21, 6.2, 32.32], [-17.76, 2.72, 32.15], [-11.36, 3.77, 43.18], [-11.36, 0.32, 43.2], [-13.02, 6.08, 40.5], [-9.72, 4.93, 40.52], [-11.36, 3.77, 37.74], [-11.36, 0.32, 37.74], [-12.96, 6.09, 35.03], [-9.61, 5.24, 34.81], [-11.82, 4.08, 31.41], [-11.29, 0.49, 32.21], [-8.06, 6.07, 43.18], [-8.06, 2.62, 43.2], [-9.71, 1.48, 40.5], [-6.41, 0.32, 40.52], [-8.05, 6.07, 37.74], [-8.05, 2.62, 37.74], [-9.45, 1.83, 34.71], [-6.53, 6.85, 34.85], [-7.6, 1.05, 30.5], [-7.64, 4.13, 32.27]], "largest_force_eV_per_A": 0.063}, "notes_on_the_results": {"warnings": ["The Fermi level has reached r²SCAN's own conduction band, whose carriers hold it back, so the barriers are less sure. The edges are read just behind the relaxed atoms.", "The joined cell has rearranged, moving an atom of Ag in AgCd₂GaS₄ by 2.7 Å and an atom of Pr in PrMg by 2.7 Å, and another search could end elsewhere.", "The crystals have begun to react or mix, and the values include that. These atoms have lost at least half of their shortest bonds to their own crystal, and are bonded to the other: 1 S of AgCd₂GaS₄ (from Ag to Mg) and 1 Pr of PrMg (from Mg to S)."]}, "run_times": ["structure search with the learned potential PET-MAD and D3 (204 atoms): 629 s on 16 vCPUs (AMD EPYC).", "r²SCAN+rVV10 potentials and edges of a bulk crystal in our DFT code (16 atoms): 10 s on 16 vCPUs (AMD EPYC).", "HSE06 band edges of a bulk crystal in our DFT code (16 atoms): 14 s on 16 vCPUs (AMD EPYC).", "r²SCAN+rVV10 relaxation of a slab in our DFT code, 6 runs (144 to 204 atoms): 104 to 3,980 s each on 16 vCPUs (AMD EPYC, Intel Xeon).", "r²SCAN+rVV10 single point of a slab in our DFT code, 2 runs (204 atoms): 410 to 680 s each on 60 vCPUs (AMD EPYC, Intel Xeon).", "r²SCAN+rVV10 single point of a slab in our DFT code, 2 runs (144 atoms): 314 to 452 s each on 16 vCPUs (AMD EPYC, Intel Xeon).", "r²SCAN+rVV10 relaxation of a slab in our DFT code (60 atoms): 396 s on 16 vCPUs (Intel Xeon).", "r²SCAN+rVV10 single point of a slab in our DFT code (60 atoms): 246 s on 16 vCPUs (Intel Xeon)."]}